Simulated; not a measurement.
{"material": "P4₂/mnm CrO₂(100) on I4/mmm SnF₄(001)", "family": "metals on semiconductors and insulators", "design": {"substrate": "SnF4", "film": "CrO2", "fit": 1}, "method": "One abrupt interface between two stoichiometric slabs in vacuum, at 0 K, with the film strained to the substrate. Indices are on the axes of each space group's standard setting. Each crystal was relaxed beforehand in r²SCAN+rVV10 in VASP. The learned potential PET-MAD ranked its faces and endings, and with D3 chose the arrangement, and but for magnetic metals and some other magnets set the film's thinning and inner displacements and each slab's far face, which DFT holds as they are. r²SCAN+rVV10 in our DFT code (PAW, 480 eV, dipole correction) relaxed up to 6 Å on each side of the interface, and the same atoms of each slab alone, for up to three pairs of endings. The values are those of the pair with the highest work of separation less the cost of its two cuts, which is the potential's less what the bare slabs gain in DFT. Band edges are those of the unstrained bulk crystals in HSE06, plus any spin–orbit shift from r²SCAN in VASP, lined up by the atoms' potentials in each slab's middle, and followed to the interface along any field there.", "check_against_measurements": {"summary": "The barriers were compared with published measurements on 249 pairs, whatever face was measured and with a pair's two barriers related by its measured gap, and were 0.45 eV off for electrons and 0.53 for holes (root mean square), with the largest misses on wide gaps. Their differences between two substrates under one metal beat predicting none, though for electrons only narrowly without the gaps of over 5 eV, but those between two metals on one substrate didn't: they were 0.44 eV off against 0.38, though 70% of those measured at 0.2 eV or more had the right sign. The works were compared with those of 62 pairs, mostly from liquid drops on ceramics or glass and then raised by 28% (the median by which the solid metals' calculated surface energies exceed their liquids' measured surface tensions), and were 0.76 J/m² too high on average, most of all on nitrides, SiC and diamond, and their differences were worse than predicting none (1.04 against 0.54 J/m²). The dipole is unchecked. Where two metals' barriers were calculated to differ by 0.65 eV or more, the measured difference was typically a third of that, so a ranking of metals is the calculation's, and may not hold in real contacts. The 25 electron barriers that were calculated at 0.6 eV or less, with 1.5 eV or more for holes, were 0.5 eV too low on average. About a fifth of the library was added after this comparison: most of its magnets, ordered alloys and semimetals, every crystal of over 24 atoms, and those with Pr, Nd or a noble gas. Eleven electron barriers with those metals, seven of them Cr's, were then 0.77 eV off, or 0.43 without Cr on BN, which was 2.2 eV too low. Three more were stopped unfinished.", "properties": {"electron barrier": {"bar": "missed, with an error in a change of substrate of 0.63 eV, against a bar of 0.40 and 1.31 for predicting no change", "least_change_taken_as_resolved": "0.65 eV"}, "hole barrier": {"bar": "missed, with an error in a change of substrate of 0.80 eV, against a bar of 0.40 and 1.71 for predicting no change", "least_change_taken_as_resolved": "0.8 eV"}}, "failed": {"a barrier's change between two metals on one substrate": "an error of 0.44 eV, against a bar of 0.40 and 0.38 for predicting no change", "work of separation": "an error in a change of 1.04 J/m², against a bar of 0.45 and 0.54 for predicting no change"}}, "known_limit": "Against measurements of liquid metals on crystals with a gap, this method's works of separation did worse than predicting no change. They are those of ideal, clean faces, and can be many times the measured ones, above all on diamond, SiC and nitrides. Our DFT code often warns that a k-mesh, which is shifted off Γ, lacks the crystal's symmetry. For 107 bulk crystals with that warning, the HSE06 gaps were within 0.1 eV of VASP's. Its effect on the slabs is untested.", "warnings": ["r²SCAN often makes a magnetic metal's moments too large, as it may CrO₂'s.", "Nothing tests how far the two crystals would react in time, or whether this interface could be grown. Other faces, endings or oxygen contents can give very different values."], "caution": "Some of these results are doubtful; see the notes after them.", "substrate": {"formula": "SnF4", "space_group": "I4/mmm", "lattice_lengths_A": [4.065, 4.065, 7.606], "face": "(001)", "cells_in_the_ending": 1, "outer_planes_before_relaxing": "F, SnF₂ at 1.9 Å", "on_the_relaxed_bare_face": "each element's outermost atom lies at a depth of 0.0 Å for F and 1.9 Å for Sn", "hse06_gap_eV": 5.54, "r2scan_rvv10_gap_without_spin_orbit_coupling_eV": 4.07, "spin_orbit_coupling_included": true, "bare_ionisation_energy_eV": 12.5, "bare_electron_affinity_eV": 6.96}, "film": {"formula": "CrO2", "space_group": "P4_2/mnm", "lattice_lengths_A": [4.406, 4.406, 2.914], "face": "(100)", "cells_in_the_ending": 1, "outer_planes_before_relaxing": "O, Cr at 0.9 Å, O at 1.7 Å, O at 2.2 Å", "on_the_relaxed_bare_face": "each element's outermost atom lies at a depth of 0.0 Å for O and 0.9 Å for Cr", "note": "The lattice lengths are the unstrained crystal's, and the bare levels the strained film's.", "bare_work_function_eV": 6.48}, "fit": "4 cells of CrO₂(100) on 3 of SnF₄(001), with [001] along [110], in 49.6 Å² and 147 atoms; the film is strained by −1.4% and −2.2% in the plane and +1.9% along its normal", "values": {"electron_barrier_eV": 2.32, "hole_barrier_eV": 3.22, "work_of_separation_J_per_m2": 0.65, "shortest_distance_across_A": 1.89, "interface_dipole_eV": -2.81}, "standard_errors": {}, "definitions": {"electron_barrier_eV": "The substrate's conduction edge less the Fermi level.", "hole_barrier_eV": "The Fermi level less the substrate's valence edge.", "work_of_separation_J_per_m2": "The energy to part the interface into two relaxed slabs, with the film still strained.", "shortest_distance_across_A": "The shortest distance between an atom of the substrate and one of the film.", "interface_dipole_eV": "How far joining raises the film's levels against the substrate's, from where a common vacuum level puts them."}, "search": ["the learned potential PET-MAD, with D3's dispersion, relaxed 32 placings, and has a work of separation of 0.66 J/m² for this one", "SnF₄ ends, before relaxing and in one cell of its face, in F, SnF₂ at 1.9 Å", "CrO₂ ends, before relaxing and in one cell of its face, in O, Cr at 0.9 Å, O at 1.7 Å, O at 2.2 Å", "the potential has no spin, and was given V in place of Cr", "in the search, magnetic CrO₂ kept its bulk's structure throughout"], "other_endings": [], "bonding": "shortest distance across 1.89 Å (Cr–F, the film's atom first); contacts within 1.17 times their covalent radii and 0.7 Å of both atoms' shortest: Cr–F 6.1 per nm² at 1.89–1.97 Å, O–Sn 4.0 per nm² at 2.06–2.07 Å", "magnetism": ["bulk CrO₂ is ferromagnetic, with 2.3 µB on Cr and 2.0 µB for each formula unit, which came lowest from 7 collinear starts in VASP's r²SCAN before it was relaxed, by 91 meV for each magnetic atom; longer and non-collinear orders weren't tried, and the real crystal's may differ", "in our DFT code's spheres, which differ from VASP's, its magnetic atoms nearest the interface have 1.3 to 2.0 µB on Cr, against 1.5 to 1.6 µB on Cr at the bare face; inside the slab they have 1.8 µB on Cr", "with spins started as in the bulk, the joined cell has 48.0 µB, and its parts 48.0"], "moments_of_the_structures_atoms_bohr_magnetons": [0.0, -0.0, -0.0, -0.0, -0.0, 0.0, -0.0, -0.0, 0.0, -0.0, 0.0, -0.0, 0.0, -0.0, -0.0, 0.0, 0.0, 0.0, 0.0, -0.0, 0.0, 0.0, 0.0, 0.0, 0.01, -0.0, -0.0, 0.0, 0.0, 0.0, -0.0, -0.0, -0.0, -0.0, -0.0, 0.0, -0.0, 0.0, -0.0, -0.0, 0.0, 0.0, 0.0, 0.0, -0.0, 0.0, 0.0, 0.0, -0.0, 0.0, 0.0, -0.0, -0.0, -0.0, 0.0, -0.0, -0.0, -0.0, -0.0, -0.0, 0.0, -0.0, 0.0, 0.0, 0.0, 0.0, 0.0, 0.0, 0.0, 0.0, 0.0, 0.0, 0.0, 0.0, 0.02, -0.25, 1.91, -0.09, -0.1, 1.84, -0.11, -0.1, 1.84, -0.09, -0.11, 1.83, -0.11, -0.09, 1.85, -0.11, -0.08, 1.26, -0.23, -0.25, 1.9, -0.09, -0.1, 1.84, -0.11, -0.1, 1.83, -0.1, -0.09, 1.8, -0.09, -0.08, 1.78, -0.1, -0.12, 1.68, -0.04, -0.26, 1.9, -0.09, -0.09, 1.83, -0.11, -0.11, 1.84, -0.1, -0.1, 1.83, -0.11, -0.1, 1.83, -0.11, -0.07, 2.02, -0.01, -0.26, 1.91, -0.09, -0.1, 1.83, -0.11, -0.1, 1.83, -0.1, -0.09, 1.79, -0.1, -0.1, 1.81, -0.07, -0.12, 1.74, -0.14], "structure": {"cell_A": [[4.065, 4.065, 0.0], [-8.129, 4.065, 0.0], [0.0, 0.0, 46.08]], "symbols": "F Sn F F F F Sn F F F F Sn F F F F Sn F F F F Sn F F F F Sn F F F F Sn F F F F Sn F F F F Sn F F F F Sn F F F F Sn F F F F Sn F F F F Sn F F F F Sn F F F F Sn F F F O Cr O O Cr O O Cr O O Cr O O Cr O O Cr O O Cr O O Cr O O Cr O O Cr O O Cr O O Cr O O Cr O O Cr O O Cr O O Cr O O Cr O O Cr O O Cr O O Cr O O Cr O O Cr O O Cr O O Cr O", "substrate_atoms": 75, "positions_from_the_learned_potential_A": [[-4.08, 4.07, 6.69], [-4.07, 4.06, 8.57], [-4.07, 6.09, 8.55], [-2.04, 4.06, 8.56], [-4.07, 4.07, 10.46], [-2.03, 6.1, 10.59], [-2.03, 6.1, 12.48], [-2.03, 4.06, 12.48], [-4.06, 6.1, 12.48], [-2.03, 6.1, 14.38], [-4.06, 4.06, 14.39], [-4.06, 4.06, 16.29], [-4.06, 6.1, 16.29], [-2.03, 4.06, 16.29], [-4.06, 4.06, 18.19], [-2.03, 6.1, 18.19], [-2.03, 6.1, 20.09], [-2.03, 4.06, 20.09], [-4.06, 6.1, 20.09], [-2.1, 6.09, 21.98], [-4.21, 4.04, 22.32], [-4.02, 4.02, 24.21], [-3.88, 6.11, 23.94], [-2.06, 3.75, 23.88], [-3.44, 2.6, 25.85], [4.05, 4.07, 6.69], [-4.07, 8.13, 8.57], [-0.0, 2.03, 8.55], [-6.1, 4.06, 8.56], [-0.0, 0.0, 10.46], [2.03, 2.03, 10.59], [2.03, 2.03, 12.48], [-6.1, 4.06, 12.48], [0.0, 2.03, 12.48], [2.03, 2.03, 14.38], [0.0, 0.0, 14.39], [0.0, 0.0, 16.29], [0.0, 2.03, 16.29], [-6.1, 4.06, 16.29], [4.06, 4.06, 18.19], [2.03, 2.03, 18.19], [2.03, 2.03, 20.09], [-6.1, 4.06, 20.09], [0.0, 2.03, 20.09], [-6.05, 6.14, 21.99], [0.09, 0.09, 22.0], [-8.1, 4.06, 23.87], [0.28, 2.01, 24.27], [-6.1, 4.27, 24.28], [-4.39, 7.63, 25.78], [-0.01, 4.07, 6.69], [-0.0, 4.06, 8.57], [-0.0, 6.09, 8.55], [2.03, 4.06, 8.56], [-0.0, 4.07, 10.46], [-2.03, 2.03, 10.59], [-2.03, 2.03, 12.48], [2.03, 4.06, 12.48], [-0.0, 6.1, 12.48], [-2.03, 2.03, 14.38], [0.0, 4.06, 14.39], [0.0, 4.06, 16.29], [-0.0, 6.1, 16.29], [2.03, 4.06, 16.29], [-0.0, 4.06, 18.19], [-2.03, 2.03, 18.19], [-2.03, 2.03, 20.09], [2.03, 4.06, 20.09], [-0.0, 6.1, 20.09], [-2.03, 1.99, 21.98], [0.06, 3.94, 22.44], [-0.01, 4.12, 24.34], [-0.46, 6.05, 23.92], [2.09, 4.32, 24.02], [-1.33, 4.43, 25.97], [-6.59, 5.42, 39.39], [-7.01, 3.81, 38.5], [-5.39, 4.22, 37.61], [0.2, 0.66, 37.14], [0.62, 2.28, 36.26], [-2.02, 6.95, 35.37], [-6.59, 5.42, 34.9], [-7.01, 3.81, 34.01], [-5.39, 4.22, 33.12], [0.2, 0.66, 32.65], [0.62, 2.28, 31.76], [-2.02, 6.95, 30.88], [-6.59, 5.42, 30.4], [-7.01, 3.81, 29.52], [-5.39, 4.22, 28.63], [0.2, 0.66, 28.16], [0.62, 2.28, 27.27], [-2.02, 6.95, 26.38], [-3.54, 2.38, 39.39], [0.11, 4.82, 38.5], [-2.34, 1.17, 37.61], [-0.82, 5.75, 37.14], [-4.47, 3.3, 36.26], [1.03, 3.9, 35.37], [-3.54, 2.38, 34.9], [0.11, 4.82, 34.01], [-2.34, 1.17, 33.12], [-0.82, 5.75, 32.65], [-4.47, 3.3, 31.76], [1.03, 3.9, 30.88], [-3.54, 2.38, 30.4], [0.11, 4.82, 29.52], [-2.34, 1.17, 28.63], [-0.82, 5.75, 28.16], [-4.47, 3.3, 27.27], [1.03, 3.9, 26.38], [-4.56, 7.46, 39.39], [-4.97, 5.84, 38.5], [-3.36, 6.25, 37.61], [2.23, 2.7, 37.14], [2.65, 4.31, 36.26], [-4.05, 4.92, 35.37], [-4.56, 7.46, 34.9], [-4.97, 5.84, 34.01], [-3.36, 6.25, 33.12], [2.23, 2.7, 32.65], [2.65, 4.31, 31.76], [-4.05, 4.92, 30.88], [-4.56, 7.46, 30.4], [-4.97, 5.84, 29.52], [-3.36, 6.25, 28.63], [2.23, 2.7, 28.16], [2.65, 4.31, 27.27], [-4.05, 4.92, 26.38], [-1.51, 4.41, 39.39], [-1.92, 2.79, 38.5], [-0.31, 3.2, 37.61], [-2.85, 3.71, 37.14], [-2.43, 5.33, 36.26], [-1.0, 1.87, 35.37], [-1.51, 4.41, 34.9], [-1.92, 2.79, 34.01], [-0.31, 3.2, 33.12], [-2.85, 3.71, 32.65], [-2.43, 5.33, 31.76], [-1.0, 1.87, 30.88], [-1.51, 4.41, 30.4], [-1.92, 2.79, 29.52], [-0.31, 3.2, 28.63], [-2.85, 3.71, 28.16], [-2.43, 5.33, 27.27], [-1.0, 1.87, 26.38]], "relaxed_positions_A": [[-4.08, 4.07, 6.69], [-4.07, 4.06, 8.57], [-4.07, 6.09, 8.55], [-2.04, 4.06, 8.56], [-4.07, 4.07, 10.46], [-2.03, 6.1, 10.59], [-2.03, 6.1, 12.48], [-2.03, 4.06, 12.48], [-4.06, 6.1, 12.48], [-2.03, 6.1, 14.38], [-4.06, 4.06, 14.39], [-4.06, 4.06, 16.29], [-4.06, 6.1, 16.29], [-2.03, 4.06, 16.29], [-4.06, 4.06, 18.19], [-2.03, 6.1, 18.19], [-2.03, 6.1, 20.09], [-2.03, 4.06, 20.09], [-4.06, 6.1, 20.09], [-2.09, 6.07, 21.97], [-4.13, 4.02, 22.35], [-4.01, 3.97, 24.24], [-3.9, 6.1, 23.85], [-2.05, 3.6, 23.93], [-3.51, 2.49, 25.97], [4.05, 4.07, 6.69], [-4.07, 8.13, 8.57], [-0.0, 2.03, 8.55], [-6.1, 4.06, 8.56], [-0.0, 0.0, 10.46], [2.03, 2.03, 10.59], [2.03, 2.03, 12.48], [-6.1, 4.06, 12.48], [0.0, 2.03, 12.48], [2.03, 2.03, 14.38], [0.0, 0.0, 14.39], [0.0, 0.0, 16.29], [0.0, 2.03, 16.29], [-6.1, 4.06, 16.29], [4.06, 4.06, 18.19], [2.03, 2.03, 18.19], [2.03, 2.03, 20.09], [-6.1, 4.06, 20.09], [0.0, 2.03, 20.09], [-6.05, 6.12, 21.98], [0.11, 0.06, 21.93], [-8.11, 4.02, 23.81], [0.24, 1.94, 24.15], [-6.11, 4.14, 24.19], [-4.4, 7.71, 25.75], [-0.01, 4.07, 6.69], [-0.0, 4.06, 8.57], [-0.0, 6.09, 8.55], [2.03, 4.06, 8.56], [-0.0, 4.07, 10.46], [-2.03, 2.03, 10.59], [-2.03, 2.03, 12.48], [2.03, 4.06, 12.48], [0.0, 6.1, 12.48], [-2.03, 2.03, 14.38], [0.0, 4.06, 14.39], [0.0, 4.06, 16.29], [0.0, 6.1, 16.29], [2.03, 4.06, 16.29], [0.0, 4.06, 18.19], [-2.03, 2.03, 18.19], [-2.03, 2.03, 20.09], [2.03, 4.06, 20.09], [0.0, 6.1, 20.09], [-2.04, 1.97, 21.96], [-0.01, 3.92, 22.45], [-0.04, 4.04, 24.34], [-0.38, 6.01, 23.92], [2.09, 4.27, 23.92], [-1.39, 4.56, 25.92], [-6.66, 5.54, 39.3], [-7.07, 3.92, 38.42], [-5.45, 4.34, 37.53], [0.14, 0.78, 37.06], [0.55, 2.4, 36.17], [-2.08, 7.07, 35.28], [-6.66, 5.54, 34.81], [-7.07, 3.92, 33.92], [-5.45, 4.34, 33.04], [0.14, 0.78, 32.56], [0.55, 2.4, 31.69], [-2.11, 7.08, 30.82], [-6.68, 5.56, 30.29], [-7.05, 3.91, 29.44], [-5.4, 4.32, 28.59], [0.22, 0.78, 28.01], [0.42, 2.47, 27.35], [-1.99, 6.99, 26.43], [-3.61, 2.49, 39.3], [0.04, 4.94, 38.42], [-2.4, 1.29, 37.53], [-0.88, 5.86, 37.06], [-4.53, 3.42, 36.17], [0.97, 4.02, 35.28], [-3.61, 2.49, 34.81], [0.04, 4.94, 33.92], [-2.4, 1.29, 33.04], [-0.88, 5.86, 32.56], [-4.54, 3.44, 31.7], [0.95, 4.04, 30.82], [-3.63, 2.52, 30.32], [0.05, 4.98, 29.48], [-2.39, 1.26, 28.56], [-0.88, 5.83, 28.15], [-4.54, 3.39, 27.27], [0.99, 3.72, 26.12], [-4.62, 7.57, 39.3], [-5.04, 5.96, 38.42], [-3.42, 6.37, 37.53], [2.17, 2.81, 37.06], [2.58, 4.43, 36.17], [-4.11, 5.03, 35.28], [-4.62, 7.57, 34.81], [-5.04, 5.96, 33.92], [-3.42, 6.37, 33.04], [2.17, 2.81, 32.56], [2.58, 4.44, 31.68], [-4.14, 5.06, 30.82], [-4.65, 7.61, 30.27], [-5.04, 5.97, 29.42], [-3.43, 6.35, 28.53], [2.19, 2.74, 27.97], [2.6, 4.45, 27.15], [-4.07, 4.85, 26.11], [-1.57, 4.53, 39.3], [-1.99, 2.91, 38.42], [-0.37, 3.32, 37.53], [-2.91, 3.83, 37.06], [-2.5, 5.45, 36.17], [-1.07, 1.98, 35.28], [-1.57, 4.53, 34.81], [-1.99, 2.91, 33.92], [-0.37, 3.32, 33.04], [-2.91, 3.83, 32.56], [-2.51, 5.45, 31.69], [-1.09, 2.01, 30.82], [-1.59, 4.54, 30.34], [-2.03, 2.92, 29.47], [-0.34, 3.31, 28.62], [-2.87, 3.82, 28.1], [-2.5, 5.46, 27.17], [-0.96, 1.98, 26.39]], "largest_force_eV_per_A": 0.165}, "notes_on_the_results": {"warnings": ["The joined cell has rearranged, moving an atom of F in SnF₄ by 1.7 Å, and another search could end elsewhere."]}, "run_times": ["structure search with the learned potential PET-MAD and D3 (147 atoms): 434 s on 16 vCPUs (AMD EPYC).", "r²SCAN+rVV10 potentials and edges of a bulk crystal in our DFT code (5 atoms): 5 s on 16 vCPUs (AMD EPYC).", "HSE06 band edges of a bulk crystal in our DFT code (5 atoms): 6 s on 16 vCPUs (AMD EPYC).", "r²SCAN+rVV10 relaxation of a slab in our DFT code, 4 runs (72 to 147 atoms): 70 to 2,666 s each on 16 vCPUs (AMD EPYC, Intel Xeon).", "r²SCAN+rVV10 single point of a slab in our DFT code (147 atoms): 605 s on 60 vCPUs (Intel Xeon).", "r²SCAN+rVV10 single point of a slab in our DFT code, 2 runs (72 to 75 atoms): 44 to 552 s each on 16 vCPUs (AMD EPYC, Intel Xeon)."]}